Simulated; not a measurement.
{"formula": "CsAg2TaS4", "space_group": "Ama2", "property": "effective masses", "method": {"name": "r²SCAN+rVV10 without spin–orbit coupling or phonons, as the bare bands' conductivity masses, averaged over each edge's carriers at 300 K", "program": "The DFT code and BoltzTraP2 26.3.1", "known_error": "In our tests against HSE06 with spin–orbit coupling, r²SCAN's mean masses were 8% off for the electrons of 12 semiconductors and 13% off for the holes of nine, which were mostly too light."}, "notes": ["A carrier's mass is the harmonic mean over directions.", "The distance to the next band is the least at one k-point, among the states within 0.1 eV of the edge.", "Spin–orbit coupling on its heavy atoms can change the masses markedly.", "Coordinates of k are in the reciprocal axes of the conventional cell.", "The remaining notes are on the crystal's structure and ground state.", "r²SCAN+rVV10 puts Cu's and Ag's filled d levels too high, so such a compound's gap is typically 0.6 to 1.1 eV too narrow, and can close."], "caution": "Some of these results are doubtful; see the notes after them.", "structure": {"cell": {"a": 7.829, "b": 19.277, "c": 5.968}, "sites": [["Cs", "4b", 0.25, 0.1771, 0], ["Ag", "4a", 0, 0, 0.3146], ["Ag", "4b", 0.25, 0.3863, 0.2527], ["Ta", "4b", 0.25, 0.3843, 0.752], ["S", "4b", 0.25, 0.2883, 0.5319], ["S", "4b", 0.25, 0.4848, 0.5348], ["S", "8c", 0.0073, 0.3797, 0.9726]], "relaxed_in": "r²SCAN+rVV10", "starting_structure": "a guess, made by putting other elements into another crystal's structure, and relaxing or resizing it with learned potentials"}, "values": {"electron_mass_mₑ": 2.3, "electron_masses_by_direction_mₑ": {"along c": 1.8, "along b": 2.1, "along a": 3.4}, "electron_density_of_states_mass_mₑ": 5.9, "effective_density_of_conduction_states_at_300_K_per_cm3": 3.6e+20, "conduction_bottom_at": "zone-boundary point k = (0.5, 1, 0)", "distance_to_the_next_conduction_band_eV": 0.0, "hole_mass_mₑ": 1.8, "hole_masses_by_direction_mₑ": {"along c": 0.7, "along b": 8.2, "along a": 10}, "hole_density_of_states_mass_mₑ": 5.4, "effective_density_of_valence_states_at_300_K_per_cm3": 3.2e+20, "valence_top_at": "near k = (0.2, 0.5, 0.5)", "distance_to_the_next_valence_band_eV": 0.0}, "ground_state": {"method": "r²SCAN+rVV10", "program": "dft", "energy_above_hull_meV_per_atom": 0, "magnetic_order": "none"}, "notes_on_the_results": {"notes": ["Two bands meet at the conduction bottom, to within 5 meV.", "HSE06 puts the conduction bottom at zone-boundary point k = (0, 1, 0), so the electrons' masses may differ from these."]}, "run_times": {"this_property": ["r²SCAN+rVV10 single point with band energies, 6 runs (16 atoms, 24 k-points): from 15 s (bands at 17 k-points) to 73 s (bands at 320 k-points) on 16 vCPUs (Intel Xeon), summing to 4.6 min.", "r²SCAN+rVV10 single point with band energies (16 atoms, 24 k-points, bands at 2 k-points): 29 s on 4 vCPUs (Intel Xeon).", "BoltzTraP2, band interpolation and Boltzmann transport (16 atoms, 9 bands, 474 irreducible k-points): 13 s on 4 vCPUs (AMD EPYC).", "Together these used 76 vCPU-minutes."]}}